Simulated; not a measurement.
{"material": "Fddd TiSi₂(001) on R-3m CaGa₂As₂(10-14)", "family": "metals on semiconductors and insulators", "design": {"substrate": "CaGa2As2", "film": "TiSi2", "fit": 1}, "method": "One abrupt interface between two stoichiometric slabs in vacuum, at 0 K, with the film strained to the substrate. Indices are on the axes of each space group's standard setting. Each crystal was relaxed beforehand in r²SCAN+rVV10 in VASP. The learned potential PET-MAD ranked its faces and endings, and with D3 chose the arrangement, and but for magnetic metals and some other magnets set the film's thinning and inner displacements and each slab's far face, which DFT holds as they are. r²SCAN+rVV10 in our DFT code (PAW, 480 eV, dipole correction) relaxed up to 6 Å on each side of the interface, and the same atoms of each slab alone, for up to three pairs of endings. The values are those of the pair with the highest work of separation less the cost of its two cuts, which is the potential's less what the bare slabs gain in DFT. Band edges are those of the unstrained bulk crystals in HSE06, plus any spin–orbit shift from r²SCAN in VASP, lined up by the atoms' potentials in each slab's middle, and followed to the interface along any field there.", "check_against_measurements": {"summary": "The barriers were compared with published measurements on 249 pairs, whatever face was measured and with a pair's two barriers related by its measured gap, and were 0.45 eV off for electrons and 0.53 for holes (root mean square), with the largest misses on wide gaps. Their differences between two substrates under one metal beat predicting none, though for electrons only narrowly without the gaps of over 5 eV, but those between two metals on one substrate didn't: they were 0.44 eV off against 0.38, though 70% of those measured at 0.2 eV or more had the right sign. The works were compared with those of 62 pairs, mostly from liquid drops on ceramics or glass and then raised by 28% (the median by which the solid metals' calculated surface energies exceed their liquids' measured surface tensions), and were 0.76 J/m² too high on average, most of all on nitrides, SiC and diamond, and their differences were worse than predicting none (1.04 against 0.54 J/m²). The dipole is unchecked. Where two metals' barriers were calculated to differ by 0.65 eV or more, the measured difference was typically a third of that, so a ranking of metals is the calculation's, and may not hold in real contacts. The 25 electron barriers that were calculated at 0.6 eV or less, with 1.5 eV or more for holes, were 0.5 eV too low on average. About a fifth of the library was added after this comparison: most of its magnets, ordered alloys and semimetals, every crystal of over 24 atoms, and those with Pr, Nd or a noble gas. Eleven electron barriers with those metals, seven of them Cr's, were then 0.77 eV off, or 0.43 without Cr on BN, which was 2.2 eV too low. Three more were stopped unfinished.", "properties": {"electron barrier": {"bar": "missed, with an error in a change of substrate of 0.63 eV, against a bar of 0.40 and 1.31 for predicting no change", "least_change_taken_as_resolved": "0.65 eV"}, "hole barrier": {"bar": "missed, with an error in a change of substrate of 0.80 eV, against a bar of 0.40 and 1.71 for predicting no change", "least_change_taken_as_resolved": "0.8 eV"}}, "failed": {"a barrier's change between two metals on one substrate": "an error of 0.44 eV, against a bar of 0.40 and 0.38 for predicting no change", "work of separation": "an error in a change of 1.04 J/m², against a bar of 0.45 and 0.54 for predicting no change"}}, "known_limit": "Against measurements of liquid metals on crystals with a gap, this method's works of separation did worse than predicting no change. They are those of ideal, clean faces, and can be many times the measured ones, above all on diamond, SiC and nitrides. Our DFT code often warns that a k-mesh, which is shifted off Γ, lacks the crystal's symmetry. For 107 bulk crystals with that warning, the HSE06 gaps were within 0.1 eV of VASP's. Its effect on the slabs is untested.", "warnings": ["Nothing tests how far the two crystals would react in time, or whether this interface could be grown. Other faces, endings or oxygen contents can give very different values."], "caution": "Some of these results are doubtful; see the notes after them.", "substrate": {"formula": "CaGa2As2", "space_group": "R-3m", "lattice_lengths_A": [3.976, 3.976, 24.89], "face": "(10-14)", "cells_in_the_ending": 1, "outer_planes_before_relaxing": "Ga, CaAs₂ at 0.6 Å, Ga at 1.2 Å", "on_the_relaxed_bare_face": "each element's outermost atom lies at a depth of 0.0 Å for As, 0.1 Å for Ga and 0.2 Å for Ca", "hse06_gap_eV": 0.4, "r2scan_rvv10_gap_without_spin_orbit_coupling_eV": 0.18, "spin_orbit_coupling_included": true, "bare_ionisation_energy_eV": 3.23, "bare_electron_affinity_eV": 2.83}, "film": {"formula": "TiSi2", "space_group": "Fddd", "lattice_lengths_A": [4.777, 8.226, 8.508], "face": "(001)", "cells_in_the_ending": 1, "outer_planes_before_relaxing": "TiSi₂, TiSi₂ at 2.1 Å", "on_the_relaxed_bare_face": "each element's outermost atom lies at a depth of 0.0 Å for Ti and 0.0 Å for Si", "note": "The lattice lengths are the unstrained crystal's, and the bare levels the strained film's.", "bare_work_function_eV": 3.82}, "fit": "4 cells of TiSi₂(001) on 2 of CaGa₂As₂(10-14), with [010] along [1-210], in 75.4 Å² and 152 atoms; the film is strained by −0.8% and −3.3% in the plane and +0.9% along its normal", "values": {"electron_barrier_eV": 0.78, "hole_barrier_eV": -0.38, "work_of_separation_J_per_m2": 1.37, "shortest_distance_across_A": 2.48, "interface_dipole_eV": 0.21}, "standard_errors": {"electron_barrier_eV": 0.38, "hole_barrier_eV": 0.38, "interface_dipole_eV": 0.38}, "definitions": {"electron_barrier_eV": "The substrate's conduction edge less the Fermi level.", "hole_barrier_eV": "The Fermi level less the substrate's valence edge.", "work_of_separation_J_per_m2": "The energy to part the interface into two relaxed slabs, with the film still strained.", "shortest_distance_across_A": "The shortest distance between an atom of the substrate and one of the film.", "interface_dipole_eV": "How far joining raises the film's levels against the substrate's, from where a common vacuum level puts them.", "standard_errors": "Rough allowances for tied endings, a field in a slab, charge in r²SCAN's bands or a semimetal's gap on the k-mesh. They aren't statistical, and leave out the method's own error."}, "search": ["the learned potential PET-MAD, with D3's dispersion, relaxed 32 placings, and has a work of separation of 1.59 J/m² for this one", "CaGa₂As₂ ends, before relaxing and in one cell of its face, in Ga, CaAs₂ at 0.6 Å, Ga at 1.2 Å", "TiSi₂ ends, before relaxing and in one cell of its face, in TiSi₂, TiSi₂ at 2.1 Å"], "other_endings": [], "bonding": "shortest distance across 2.48 Å (Si–Ga, the film's atom first); contacts within 1.17 times their covalent radii and 0.7 Å of both atoms' shortest: Si–Ga 2.7 per nm² at 2.48 Å, Ti–As 5.3 per nm² at 2.75–2.88 Å, Ti–Ga 2.7 per nm² at 3.00–3.03 Å, Si–Ca 5.3 per nm² at 3.09–3.19 Å, Ti–Ca 1.3 per nm² at 3.55 Å", "structure": {"cell_A": [[7.952, 0.0, 0.0], [0.0, 9.482, 0.0], [0.0, 0.0, 48.0]], "symbols": "Ga As Ca As Ga Ga As Ca As Ga Ga As Ca As Ga Ga As Ca As Ga Ga As Ca As Ga Ga As Ca As Ga Ga As Ca As Ga Ga As Ca As Ga Ga As Ca As Ga Ga As Ca As Ga Ga As Ca As Ga Ga As Ca As Ga Ga As Ca As Ga Ga As Ca As Ga Ga As Ca As Ga Ga As Ca As Ga Ti Si Si Ti Si Si Ti Si Si Ti Si Si Ti Si Si Ti Si Si Ti Si Si Ti Si Si Ti Si Si Ti Si Si Ti Si Si Ti Si Si Ti Si Si Ti Si Si Ti Si Si Ti Si Si Ti Si Si Ti Si Si Ti Si Si Ti Si Si Ti Si Si Ti Si Si Ti Si Si Ti Si Si", "substrate_atoms": 80, "positions_from_the_learned_potential_A": [[1.99, 3.6, 6.68], [7.95, 5.05, 6.66], [1.98, 7.29, 6.82], [3.97, 9.4, 6.78], [1.99, 1.24, 7.35], [3.98, 5.27, 9.24], [1.99, 6.71, 9.73], [7.95, 8.96, 9.77], [1.99, 1.69, 9.88], [0.0, 3.14, 10.4], [1.99, 6.95, 12.23], [0.0, 8.4, 12.74], [1.99, 1.15, 12.81], [3.98, 3.38, 12.89], [1.99, 4.83, 13.4], [3.98, 8.61, 15.24], [1.99, 0.58, 15.75], [-0.0, 2.81, 15.83], [1.99, 5.05, 15.9], [0.0, 6.49, 16.41], [1.99, 0.8, 18.25], [0.0, 2.25, 18.76], [1.99, 4.48, 18.84], [3.98, 6.71, 18.92], [1.99, 8.16, 19.43], [3.98, 2.47, 21.27], [1.99, 3.91, 21.78], [-0.0, 6.15, 21.85], [1.99, 8.38, 21.93], [0.0, 0.35, 22.44], [1.99, 4.18, 24.25], [7.95, 5.6, 24.72], [1.98, 7.82, 24.92], [3.96, 0.57, 24.93], [1.98, 2.06, 25.43], [3.96, 5.92, 27.24], [1.98, 7.35, 27.87], [7.95, 0.02, 27.91], [1.97, 2.32, 27.92], [7.94, 3.78, 28.32], [5.96, 3.6, 6.68], [3.98, 5.05, 6.66], [5.96, 7.29, 6.82], [7.95, 9.4, 6.78], [5.96, 1.24, 7.35], [0.0, 5.27, 9.24], [5.97, 6.71, 9.73], [3.98, 8.96, 9.77], [5.97, 1.69, 9.88], [3.98, 3.14, 10.4], [5.96, 6.95, 12.23], [3.98, 8.4, 12.74], [5.96, 1.15, 12.81], [7.95, 3.38, 12.89], [5.96, 4.83, 13.4], [7.95, 8.61, 15.24], [5.96, 0.58, 15.75], [3.98, 2.81, 15.83], [5.96, 5.05, 15.9], [3.98, 6.49, 16.41], [5.96, 0.8, 18.25], [3.98, 2.25, 18.76], [5.96, 4.48, 18.84], [7.95, 6.71, 18.92], [5.96, 8.16, 19.43], [7.95, 2.47, 21.27], [5.96, 3.91, 21.78], [3.98, 6.15, 21.85], [5.96, 8.38, 21.93], [3.98, 0.35, 22.44], [5.96, 4.12, 24.3], [3.98, 5.61, 24.73], [5.96, 7.77, 24.99], [0.01, 0.57, 24.93], [5.96, 1.96, 25.49], [0.02, 5.93, 27.21], [5.99, 7.17, 27.98], [3.96, 0.02, 27.89], [5.96, 2.24, 27.98], [3.96, 3.77, 28.34], [7.95, 6.95, 41.34], [6.67, 4.51, 41.27], [1.27, 4.64, 41.27], [5.96, 5.76, 39.17], [7.26, 3.38, 39.16], [0.69, 5.78, 39.16], [0.0, 4.57, 37.04], [2.69, 4.57, 37.03], [5.26, 4.58, 37.03], [1.99, 5.75, 34.91], [7.26, 5.77, 34.91], [0.7, 3.38, 34.91], [7.95, 6.94, 32.77], [6.65, 4.64, 32.77], [1.29, 4.54, 32.77], [1.97, 3.31, 30.56], [7.18, 3.48, 30.7], [0.82, 5.67, 30.69], [7.95, 2.21, 41.34], [6.67, 9.25, 41.27], [1.27, 9.38, 41.27], [5.96, 1.02, 39.17], [7.26, 8.12, 39.16], [0.69, 1.04, 39.16], [0.0, 9.31, 37.04], [2.69, 9.31, 37.03], [5.26, 9.32, 37.03], [1.99, 1.01, 34.91], [7.26, 1.03, 34.91], [0.69, 8.12, 34.91], [7.94, 2.21, 32.77], [6.65, 9.35, 32.79], [1.3, 9.26, 32.78], [1.96, 8.07, 30.54], [7.17, 8.25, 30.7], [0.74, 0.9, 30.72], [3.98, 9.32, 41.34], [2.7, 6.88, 41.27], [5.25, 7.01, 41.27], [1.98, 8.13, 39.17], [3.28, 5.75, 39.16], [4.66, 8.15, 39.16], [3.98, 6.94, 37.04], [6.66, 6.94, 37.03], [1.29, 6.95, 37.03], [5.96, 8.13, 34.91], [3.26, 8.11, 34.94], [4.69, 5.77, 34.92], [3.97, 9.31, 32.88], [2.68, 6.95, 32.77], [5.26, 6.95, 32.75], [5.98, 5.84, 30.52], [3.33, 5.79, 30.69], [4.6, 8.18, 30.69], [3.98, 4.58, 41.34], [2.7, 2.14, 41.27], [5.25, 2.27, 41.27], [1.98, 3.39, 39.17], [3.28, 1.01, 39.16], [4.66, 3.41, 39.16], [3.98, 2.2, 37.04], [6.66, 2.19, 37.03], [1.29, 2.21, 37.03], [5.97, 3.4, 34.91], [3.27, 3.38, 34.92], [4.69, 1.03, 34.94], [3.97, 4.58, 32.83], [2.68, 2.21, 32.77], [5.25, 2.18, 32.8], [5.96, 1.07, 30.62], [3.32, 0.95, 30.73], [4.64, 3.41, 30.71]], "relaxed_positions_A": [[1.99, 3.6, 6.68], [7.95, 5.05, 6.66], [1.98, 7.29, 6.82], [3.97, 9.4, 6.78], [1.99, 1.24, 7.35], [3.98, 5.27, 9.24], [1.99, 6.71, 9.73], [7.95, 8.96, 9.77], [1.99, 1.69, 9.88], [0.0, 3.14, 10.4], [1.99, 6.95, 12.23], [0.0, 8.4, 12.74], [1.99, 1.15, 12.81], [3.98, 3.38, 12.89], [1.99, 4.83, 13.4], [3.98, 8.61, 15.24], [1.99, 0.58, 15.75], [0.0, 2.81, 15.83], [1.99, 5.05, 15.9], [0.0, 6.49, 16.41], [1.99, 0.8, 18.25], [0.0, 2.25, 18.76], [1.99, 4.48, 18.84], [3.98, 6.71, 18.92], [1.99, 8.16, 19.43], [3.98, 2.47, 21.27], [1.99, 3.91, 21.78], [0.0, 6.15, 21.85], [1.99, 8.38, 21.93], [0.0, 0.35, 22.44], [1.98, 4.16, 24.25], [7.94, 5.56, 24.76], [1.97, 7.78, 24.89], [3.95, 0.53, 24.92], [1.99, 2.03, 25.4], [3.96, 5.92, 27.23], [1.96, 7.32, 27.9], [7.95, -0.01, 27.9], [2.02, 2.29, 27.93], [7.9, 3.64, 28.3], [5.96, 3.6, 6.68], [3.98, 5.05, 6.66], [5.96, 7.29, 6.82], [7.95, 9.4, 6.78], [5.96, 1.24, 7.35], [0.0, 5.27, 9.24], [5.97, 6.71, 9.73], [3.98, 8.96, 9.77], [5.97, 1.69, 9.88], [3.98, 3.14, 10.4], [5.96, 6.95, 12.23], [3.98, 8.4, 12.74], [5.96, 1.15, 12.81], [7.95, 3.38, 12.89], [5.96, 4.83, 13.4], [7.95, 8.61, 15.24], [5.96, 0.58, 15.75], [3.98, 2.81, 15.83], [5.96, 5.05, 15.9], [3.98, 6.49, 16.41], [5.96, 0.8, 18.25], [3.98, 2.25, 18.76], [5.96, 4.48, 18.84], [7.95, 6.71, 18.92], [5.96, 8.16, 19.43], [7.95, 2.47, 21.27], [5.96, 3.91, 21.78], [3.98, 6.15, 21.85], [5.96, 8.38, 21.93], [3.98, 0.35, 22.44], [5.95, 4.09, 24.29], [3.96, 5.58, 24.74], [5.97, 7.76, 24.94], [0.01, 0.54, 24.94], [5.94, 1.93, 25.44], [0.01, 5.85, 27.27], [5.98, 7.16, 27.96], [3.97, -0.04, 27.85], [5.93, 2.15, 27.94], [4.0, 3.77, 28.36], [7.96, 6.99, 41.43], [6.68, 4.56, 41.36], [1.28, 4.69, 41.36], [5.97, 5.81, 39.26], [7.27, 3.42, 39.25], [0.7, 5.83, 39.25], [0.01, 4.62, 37.12], [2.7, 4.61, 37.12], [5.28, 4.63, 37.12], [2.0, 5.8, 34.99], [7.27, 5.81, 34.99], [0.7, 3.42, 34.98], [7.96, 7.0, 32.88], [6.66, 4.68, 32.83], [1.32, 4.6, 32.84], [1.98, 3.35, 30.53], [7.23, 3.59, 30.69], [0.7, 5.7, 30.79], [7.96, 2.25, 41.43], [6.68, 9.3, 41.36], [1.28, 9.43, 41.36], [5.97, 1.07, 39.26], [7.27, 8.16, 39.25], [0.7, 1.08, 39.25], [0.01, 9.36, 37.12], [2.7, 9.35, 37.12], [5.28, 9.37, 37.12], [2.01, 1.06, 34.98], [7.28, 1.08, 34.97], [0.7, 8.17, 35.0], [7.95, 2.26, 32.8], [6.65, 9.39, 32.86], [1.32, 9.32, 32.83], [1.98, 8.05, 30.56], [7.24, 8.29, 30.77], [0.77, 0.93, 30.74], [3.99, 9.37, 41.43], [2.71, 6.93, 41.36], [5.26, 7.06, 41.36], [1.99, 8.18, 39.26], [3.29, 5.79, 39.25], [4.67, 8.2, 39.25], [3.99, 6.99, 37.12], [6.68, 6.98, 37.12], [1.3, 7.0, 37.12], [5.97, 8.18, 34.99], [3.28, 8.16, 35.02], [4.69, 5.81, 35.0], [3.99, 9.36, 32.94], [2.7, 6.97, 32.84], [5.26, 7.0, 32.81], [6.01, 5.97, 30.5], [3.3, 5.76, 30.75], [4.63, 8.29, 30.73], [3.99, 4.62, 41.43], [2.71, 2.19, 41.36], [5.26, 2.32, 41.36], [1.99, 3.44, 39.26], [3.29, 1.05, 39.25], [4.67, 3.46, 39.25], [3.99, 2.25, 37.12], [6.68, 2.24, 37.12], [1.3, 2.26, 37.12], [5.97, 3.44, 34.98], [3.28, 3.42, 35.0], [4.69, 1.08, 35.02], [3.99, 4.62, 32.89], [2.7, 2.23, 32.8], [5.25, 2.24, 32.84], [5.97, 1.12, 30.63], [3.34, 0.93, 30.72], [4.69, 3.53, 30.73]], "largest_force_eV_per_A": 0.057}, "notes_on_the_results": {"warnings": ["The Fermi level has reached r²SCAN's own valence band, whose carriers hold it back, so the barriers are less sure. The edges are read just behind the relaxed atoms.", "A negative barrier's size isn't reliable, since the edges were corrected after the charge had settled, and the k-mesh misses the band's extremum. It means that there is little or no barrier, and that the other is about the gap."]}, "run_times": ["structure search with the learned potential PET-MAD and D3 (152 atoms): 156 s on 16 vCPUs (AMD EPYC).", "r²SCAN+rVV10 potentials and edges of a bulk crystal in our DFT code (5 atoms): 6 s on 16 vCPUs (AMD EPYC).", "HSE06 band edges of a bulk crystal in our DFT code (5 atoms): 18 s on 16 vCPUs (AMD EPYC).", "r²SCAN+rVV10 relaxation of a slab in our DFT code, 3 runs (72 to 152 atoms): 39 to 552 s each on 16 vCPUs (Intel Xeon).", "r²SCAN+rVV10 single point of a slab in our DFT code, 3 runs (72 to 152 atoms): 33 to 420 s each on 16 vCPUs (Intel Xeon)."]}